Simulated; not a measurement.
{"material": "P2₁/c Ba₂TiO₄(10-1) on F-43m ZnTe(110)", "family": "junctions of semiconductors and insulators", "design": {"substrate": "ZnTe", "film": "Ba2TiO4", "fit": 1}, "method": "One abrupt interface between two stoichiometric slabs in vacuum, at 0 K, with the film strained to the substrate. Indices are on the axes of each space group's standard setting. Each crystal was relaxed beforehand in r²SCAN+rVV10 in VASP. The learned potential PET-MAD ranked its faces and endings, and with D3 chose the arrangement, and but for magnetic metals and some other magnets set the film's thinning and inner displacements and each slab's far face, which DFT holds as they are. r²SCAN+rVV10 in our DFT code (PAW, 480 eV, dipole correction) relaxed up to 6 Å on each side of the interface, and the same atoms of each slab alone, for up to three pairs of endings. The values are those of the pair with the highest work of separation less the cost of its two cuts, which is the potential's less what the bare slabs gain in DFT. Band edges are those of the unstrained bulk crystals in HSE06, plus any spin–orbit shift from r²SCAN in VASP, lined up by the atoms' potentials in each slab's middle, and followed to the interface along any field there.", "check_against_measurements": {"summary": "The valence offsets were compared with published measurements on 103 pairs, whatever face was measured, and the conduction offsets on 40, many of them derived from measured gaps. They were 0.91 and 0.93 eV off (root mean square). Half of the valence offsets were within 0.38 eV, but 19 missed by over 1 eV, and the worst by 3.9 eV. Sorted afterwards, those with a face that is said to be made neutral by a partly filled plane, or with a warning of a field, did no better than predicting no change, and those with a gap of over 6 eV were about 1.2 eV off. The work and the dipole are unchecked. About a fifth of the library was added after this comparison: most of its magnets, ordered alloys and semimetals, every crystal of over 24 atoms, and those with Pr, Nd or a noble gas.", "properties": {"valence offset": {"bar": "missed, with a mean error in a change of 0.92 eV, against a bar of 0.35 and 1.76 for predicting no change", "least_change_taken_as_resolved": "0.95 eV"}, "conduction offset": {"bar": "missed, with a mean error in a change of 0.70 eV, against a bar of 0.35 and 1.42 for predicting no change", "least_change_taken_as_resolved": "0.95 eV"}}}, "known_limit": "Our DFT code often warns that a k-mesh, which is shifted off Γ, lacks the crystal's symmetry. For 107 bulk crystals with that warning, the HSE06 gaps were within 0.1 eV of VASP's. Its effect on the slabs is untested.", "warnings": ["Only those faces of Ba₂TiO₄ that have small cells were tried, so it may have one of lower energy.", "Nothing tests how far the two crystals would react in time, or whether this interface could be grown. Other faces, endings or oxygen contents can give very different values."], "caution": "Some of these results are doubtful; see the notes after them.", "substrate": {"formula": "ZnTe", "space_group": "F-43m", "lattice_lengths_A": [6.085, 6.085, 6.085], "face": "(110)", "cells_in_the_ending": 1, "outer_planes_before_relaxing": "ZnTe, ZnTe at 2.2 Å", "on_the_relaxed_bare_face": "each element's outermost atom lies at a depth of 0.0 Å for Te and 0.7 Å for Zn", "hse06_gap_eV": 2.03, "r2scan_rvv10_gap_without_spin_orbit_coupling_eV": 1.83, "spin_orbit_coupling_included": true, "bare_ionisation_energy_eV": 5.37, "bare_electron_affinity_eV": 3.34}, "film": {"formula": "Ba2TiO4", "space_group": "P2_1/c", "lattice_lengths_A": [6.095, 7.654, 11.82], "face": "(10-1)", "cells_in_the_ending": 1, "outer_planes_before_relaxing": "O₂, O₂ at 1.2 Å, Ba₄Ti₂ at 1.5 Å, O₂ at 1.8 Å (the cut goes through a plane of O₄, and leaves it partly filled, with O₂)", "on_the_relaxed_bare_face": "each element's outermost atom lies at a depth of 0.0 Å for O, 0.5 Å for Ba and 1.2 Å for Ti", "note": "The lattice lengths are the unstrained crystal's, and the bare levels the strained film's.", "hse06_gap_eV": 5.76, "r2scan_rvv10_gap_without_spin_orbit_coupling_eV": 4.77, "spin_orbit_coupling_included": true, "bare_ionisation_energy_eV": 6.04, "bare_electron_affinity_eV": 0.27}, "fit": "1 cell of Ba₂TiO₄(10-1) on 3 of ZnTe(110), with [010] along [1-1-2], in 78.6 Å² and 138 atoms; the film is strained by +0.4% and −2.6% in the plane and +1.1% along its normal", "values": {"valence_offset_eV": -2.51, "conduction_offset_eV": 1.22, "work_of_separation_J_per_m2": 0.77, "shortest_distance_across_A": 1.91, "interface_dipole_eV": -1.85, "alignment": "straddling (type I), with the lower conduction edge in ZnTe and the higher valence edge in ZnTe"}, "standard_errors": {}, "definitions": {"valence_offset_eV": "The film's valence edge less the substrate's.", "conduction_offset_eV": "The film's conduction edge less the substrate's.", "work_of_separation_J_per_m2": "The energy to part the interface into two relaxed slabs, with the film still strained.", "shortest_distance_across_A": "The shortest distance between an atom of the substrate and one of the film.", "interface_dipole_eV": "How far joining raises the film's levels against the substrate's, from where a common vacuum level puts them."}, "search": ["the learned potential PET-MAD, with D3's dispersion, relaxed 32 placings, and has a work of separation of 0.80 J/m² for this one", "ZnTe ends, before relaxing and in one cell of its face, in ZnTe, ZnTe at 2.2 Å", "Ba₂TiO₄ ends, before relaxing and in one cell of its face, in O₂, O₂ at 1.2 Å, Ba₄Ti₂ at 1.5 Å, O₂ at 1.8 Å (the cut goes through a plane of O₄, and leaves it partly filled, with O₂)"], "other_endings": [], "bonding": "shortest distance across 1.91 Å (O–Zn, the film's atom first); contacts within 1.17 times their covalent radii and 0.7 Å of both atoms' shortest: O–Zn 2.5 per nm² at 1.91–1.94 Å, Ba–Te 6.4 per nm² at 3.51–4.05 Å", "structure": {"cell_A": [[4.303, 6.085, 0.0], [-8.606, 6.085, 0.0], [0.0, 0.0, 50.4]], "symbols": "Zn Te Zn Te Zn Te Zn Te Zn Te Zn Te Zn Te Zn Te Zn Te Zn Te Zn Te Zn Te Zn Te Zn Te Zn Te Zn Te Zn Te Zn Te Zn Te Zn Te Zn Te Zn Te Zn Te Zn Te Zn Te Zn Te Zn Te O O O O Ba Ba Ti Ti Ba Ba O O O O O O O O Ba Ba Ti Ti Ba Ba O O O O O O O O Ba Ba Ti Ti Ba Ba O O O O O O O O Ba Ba Ti Ti Ba Ba O O O O O O O O Ba Ba Ti Ti Ba Ba O O O O O O O O Ba Ba Ti Ti Ba Ba O O O O", "substrate_atoms": 54, "positions_from_the_learned_potential_A": [[-4.31, 5.62, 7.33], [-2.15, 10.49, 6.6], [-2.15, 9.14, 8.86], [-4.31, 7.61, 8.97], [-4.3, 12.16, 11.11], [-2.15, 10.63, 11.07], [-2.15, 9.13, 13.24], [-4.3, 7.61, 13.24], [-4.3, 6.09, 15.39], [-2.15, 10.65, 15.39], [-2.15, 9.13, 17.54], [-4.3, 7.61, 17.54], [-4.31, 6.09, 19.7], [-6.47, 4.59, 19.65], [-2.19, 9.13, 21.76], [-4.32, 7.61, 21.85], [-4.44, 6.14, 24.03], [-2.05, 10.43, 23.95], [-4.31, 11.7, 7.33], [2.15, 4.4, 6.6], [2.15, 3.06, 8.86], [-0.0, 1.53, 8.97], [0.0, 6.07, 11.11], [2.15, 4.55, 11.07], [-6.45, 9.13, 13.24], [-0.0, 1.52, 13.24], [0.0, 0.0, 15.39], [2.15, 4.56, 15.39], [2.15, 3.04, 17.54], [-0.0, 1.52, 17.54], [-0.01, 0.02, 19.71], [2.16, 4.54, 19.7], [2.13, 3.02, 21.87], [-0.0, 1.48, 21.91], [-4.17, 11.96, 23.95], [2.11, 4.5, 24.09], [-0.01, 5.62, 7.33], [-2.15, 4.4, 6.6], [-2.15, 3.06, 8.86], [-0.0, 7.61, 8.97], [-4.3, 6.07, 11.11], [-2.15, 4.55, 11.07], [-2.15, 3.04, 13.24], [0.0, 7.61, 13.24], [-0.0, 6.09, 15.39], [-2.15, 4.56, 15.39], [-2.15, 3.04, 17.54], [-0.0, 7.61, 17.54], [0.03, 6.05, 19.63], [-2.15, 4.57, 19.7], [-2.1, 3.07, 21.89], [0.02, 7.67, 21.72], [0.0, 5.71, 23.33], [-2.19, 4.61, 24.06], [-1.35, 8.15, 43.8], [-1.84, 4.04, 43.66], [0.72, 2.66, 42.69], [-5.04, 4.95, 43.03], [-7.02, 6.41, 42.36], [-2.88, 6.23, 42.76], [-0.44, 4.05, 42.54], [-1.46, 9.43, 42.55], [1.13, 7.89, 43.33], [-5.74, 10.12, 42.08], [0.59, 5.56, 42.54], [-3.15, 9.77, 41.99], [-0.49, 8.66, 41.18], [-1.19, 4.02, 40.88], [3.9, 6.16, 40.84], [-5.63, 7.88, 40.76], [-3.1, 6.52, 39.97], [1.83, 4.58, 39.67], [-0.35, 6.3, 39.68], [0.45, 2.48, 39.47], [-4.82, 6.88, 39.48], [3.01, 5.88, 39.29], [-2.9, 9.45, 39.34], [-3.33, 3.78, 39.28], [-5.71, 5.35, 39.25], [2.13, 7.41, 38.86], [-4.4, 11.58, 37.99], [-4.76, 7.77, 37.88], [-0.89, 8.25, 37.85], [-1.25, 4.43, 37.75], [0.8, 2.56, 36.79], [-4.27, 4.61, 36.55], [-6.62, 6.14, 36.48], [-2.76, 6.56, 36.4], [-0.11, 4.08, 36.37], [-0.84, 9.17, 36.27], [-1.92, 1.41, 36.25], [-5.32, 9.78, 36.17], [1.06, 5.4, 36.09], [-2.6, 9.45, 35.86], [-0.1, 8.23, 34.91], [-0.97, 3.7, 34.81], [4.22, 6.01, 34.77], [-5.24, 7.57, 34.67], [-2.76, 6.34, 33.71], [2.19, 4.32, 33.48], [-0.03, 6.02, 33.4], [0.87, 2.23, 33.32], [-4.51, 6.64, 33.3], [3.36, 5.64, 33.2], [-2.6, 9.24, 33.17], [-3.04, 3.58, 33.09], [-5.39, 5.11, 33.02], [2.46, 7.16, 32.78], [-4.1, 11.37, 31.83], [-4.46, 7.56, 31.73], [-0.59, 8.04, 31.69], [-0.95, 4.22, 31.59], [1.14, 2.37, 30.72], [-3.84, 4.25, 30.27], [-6.33, 5.96, 30.33], [-2.47, 6.33, 30.27], [0.21, 3.83, 30.23], [-0.62, 8.93, 30.1], [-1.64, 1.19, 30.08], [-5.01, 9.58, 30.07], [1.38, 5.11, 29.81], [-2.37, 9.36, 29.84], [-0.17, 7.82, 28.73], [-0.68, 3.51, 28.66], [-8.21, 6.39, 28.57], [-4.85, 7.27, 28.54], [-2.49, 5.99, 27.56], [-4.99, 10.16, 27.33], [0.06, 5.63, 27.3], [-6.74, 8.28, 26.83], [-4.26, 6.14, 27.24], [3.76, 5.88, 27.14], [-2.65, 9.01, 27.08], [-2.8, 3.17, 27.2], [-5.01, 4.53, 27.3], [2.22, 6.81, 27.33], [0.34, 0.51, 25.71], [-4.57, 7.1, 25.71]], "relaxed_positions_A": [[-4.31, 5.62, 7.33], [-2.15, 10.49, 6.6], [-2.15, 9.14, 8.86], [-4.31, 7.61, 8.97], [-4.3, 12.16, 11.11], [-2.15, 10.63, 11.07], [-2.15, 9.13, 13.24], [-4.3, 7.61, 13.24], [-4.3, 6.09, 15.39], [-2.15, 10.65, 15.39], [-2.15, 9.13, 17.54], [-4.3, 7.61, 17.54], [-4.31, 6.09, 19.71], [-6.47, 4.59, 19.65], [-2.2, 9.14, 21.76], [-4.32, 7.61, 21.85], [-4.44, 6.15, 24.04], [-2.05, 10.43, 23.96], [-4.31, 11.7, 7.33], [2.15, 4.4, 6.6], [2.15, 3.06, 8.86], [-0.0, 1.53, 8.97], [0.0, 6.07, 11.11], [2.15, 4.55, 11.07], [-6.45, 9.13, 13.24], [0.0, 1.52, 13.24], [0.0, 0.0, 15.39], [2.15, 4.56, 15.39], [2.15, 3.04, 17.54], [0.0, 1.52, 17.54], [-0.02, 0.03, 19.71], [2.16, 4.54, 19.7], [2.13, 3.03, 21.87], [-0.0, 1.48, 21.91], [-4.17, 11.97, 23.95], [2.12, 4.5, 24.09], [-0.01, 5.62, 7.33], [-2.15, 4.4, 6.6], [-2.15, 3.06, 8.86], [-0.0, 7.61, 8.97], [-4.3, 6.07, 11.11], [-2.15, 4.55, 11.07], [-2.15, 3.04, 13.24], [0.0, 7.61, 13.24], [0.0, 6.09, 15.39], [-2.15, 4.56, 15.39], [-2.15, 3.04, 17.54], [0.0, 7.61, 17.54], [0.03, 6.05, 19.64], [-2.15, 4.57, 19.7], [-2.09, 3.09, 21.9], [0.02, 7.69, 21.71], [0.02, 5.72, 23.31], [-2.17, 4.62, 24.08], [-1.35, 8.14, 43.79], [-1.84, 4.03, 43.65], [0.72, 2.66, 42.69], [-5.04, 4.94, 43.02], [-7.03, 6.4, 42.36], [-2.88, 6.22, 42.76], [-0.44, 4.04, 42.54], [-1.46, 9.42, 42.54], [1.13, 7.88, 43.33], [-5.74, 10.11, 42.08], [0.59, 5.55, 42.54], [-3.15, 9.76, 41.99], [-0.49, 8.65, 41.18], [-1.19, 4.01, 40.88], [3.9, 6.15, 40.83], [-5.63, 7.87, 40.76], [-3.1, 6.51, 39.96], [1.83, 4.57, 39.67], [-0.35, 6.29, 39.68], [0.45, 2.47, 39.46], [-4.82, 6.87, 39.47], [3.01, 5.87, 39.29], [-2.9, 9.44, 39.34], [-3.33, 3.77, 39.28], [-5.71, 5.34, 39.24], [2.13, 7.4, 38.85], [-4.4, 11.57, 37.98], [-4.76, 7.76, 37.88], [-0.89, 8.24, 37.84], [-1.25, 4.42, 37.74], [0.8, 2.55, 36.79], [-4.27, 4.6, 36.55], [-6.62, 6.13, 36.48], [-2.76, 6.55, 36.4], [-0.11, 4.07, 36.37], [-0.84, 9.16, 36.27], [-1.92, 1.4, 36.24], [-5.32, 9.77, 36.17], [1.06, 5.39, 36.09], [-2.6, 9.44, 35.85], [-0.1, 8.22, 34.9], [-0.97, 3.69, 34.8], [4.22, 6.0, 34.76], [-5.25, 7.56, 34.67], [-2.76, 6.33, 33.7], [2.19, 4.31, 33.48], [-0.03, 6.01, 33.39], [0.86, 2.22, 33.32], [-4.51, 6.63, 33.3], [3.36, 5.63, 33.2], [-2.6, 9.23, 33.16], [-3.04, 3.57, 33.09], [-5.39, 5.1, 33.01], [2.46, 7.15, 32.77], [-4.1, 11.36, 31.83], [-4.46, 7.55, 31.72], [-0.59, 8.03, 31.69], [-0.95, 4.21, 31.59], [1.14, 2.35, 30.72], [-3.83, 4.22, 30.28], [-6.31, 5.95, 30.32], [-2.48, 6.32, 30.26], [0.21, 3.82, 30.23], [-0.63, 8.92, 30.1], [-1.62, 1.18, 30.08], [-5.02, 9.57, 30.08], [1.38, 5.11, 29.84], [-2.38, 9.37, 29.87], [-0.2, 7.81, 28.71], [-0.66, 3.5, 28.65], [-8.18, 6.38, 28.56], [-4.83, 7.28, 28.55], [-2.49, 5.98, 27.57], [-5.01, 10.15, 27.34], [0.07, 5.63, 27.3], [-6.76, 8.27, 26.86], [-4.27, 6.15, 27.24], [3.76, 5.88, 27.14], [-2.67, 8.99, 27.11], [-2.8, 3.18, 27.24], [-5.03, 4.54, 27.34], [2.23, 6.81, 27.38], [0.33, 0.52, 25.71], [-4.58, 7.11, 25.71]], "largest_force_eV_per_A": 0.03}, "notes_on_the_results": {"warnings": ["Ba₂TiO₄'s bare levels, and so the dipole, are those of its partly filled plane, and may be far from a real surface's. So may the line-up, where the crystals hardly bond.", "The joined cell has rearranged, moving an atom of O in Ba₂TiO₄ by 1.6 Å, and another search could end elsewhere.", "Alone, the slab of Ba₂TiO₄ has rearranged, moving an atom of Ba by 1.3 Å. Its bare levels are that slab's, and the work is measured against it."]}, "run_times": ["structure search with the learned potential PET-MAD and D3 (138 atoms): 463 s on 16 vCPUs (AMD EPYC).", "r²SCAN+rVV10 potentials and edges of a bulk crystal in our DFT code, 2 runs (2 to 28 atoms): 4 to 15 s each on 16 vCPUs (AMD EPYC).", "HSE06 band edges of a bulk crystal in our DFT code (2 atoms): 26 s on 16 vCPUs (Intel Xeon).", "HSE06 band edges of a bulk crystal in our DFT code (28 atoms): 9 s on 60 vCPUs (AMD EPYC).", "r²SCAN+rVV10 relaxation of a slab in our DFT code, 3 runs (54 to 138 atoms): 35 to 482 s each on 16 vCPUs (AMD EPYC, Intel Xeon).", "r²SCAN+rVV10 single point of a slab in our DFT code, 3 runs (54 to 138 atoms): 42 to 271 s each on 16 vCPUs (AMD EPYC, Intel Xeon)."]}